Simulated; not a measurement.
{"series": "Paramagnetic Fe on a cation's site, where that cation's formal charge and the defect's charge add to +1, with S = 3/2", "what_changes": "the host or the site, and with them perhaps the atom that holds the spin", "about": "These values are gathered from the members' own records, and the series may have further members that aren't given here. A pair of members is compared in the methods that have both. The methods disagree on it if two put it in opposite orders, each by more than any stated margin, and it's otherwise too close to tell if one is within that margin. Signs are counted likewise. A percentage is null where the mean size is within the margin. Agreement between methods doesn't show that they're right.", "quantities": [{"quantity": "the isotropic hyperfine coupling of ⁵⁷Fe, in MHz", "methods_and_checks": ["These are calculated by DFT in VASP, in HSE06, a dielectric-dependent PBE0, r²SCAN and PBEsol, all at HSE06's static structure, with no spin–orbit coupling. Even in the hybrids, a small isotropic part can be off by tens of per cent or more for that reason, as each record's tests on radicals show. Each cell has one k-point. For the same spin density a coupling goes as 1/S. Against measured couplings, HSE06's median error in size was 7% for nuclei other than transition-metal guests' own, which passed our check, and 39% for those, which missed it: d³ and d⁵ ions were too small, and the d⁷ and d⁸ ions of Co, Ni and Cu too large."], "members": [{"member": "Fe_Al(-2) in α-Al₂O₃", "HSE06": -18.3}, {"member": "Fe_Mg(-1) in rock-salt MgO", "HSE06": -22.0, "DD-PBE0": -23.0}, {"member": "Fe_Y(-2) in bixbyite Y₂O₃", "note": "on site 2 of Y's 2 kinds (6 O at a mean 2.28 Å in the crystal)", "HSE06": -36.5, "DD-PBE0": -37.1, "PBEsol": -24.0}]}, {"quantity": "the net spin in the space that is nearer to the guest than to any other atom, in electrons", "methods_and_checks": ["These are calculated by DFT in VASP, in HSE06, a dielectric-dependent PBE0, r²SCAN and PBEsol, all at HSE06's static structure, with no spin–orbit coupling. Even in the hybrids, a small isotropic part can be off by tens of per cent or more for that reason, as each record's tests on radicals show. Each cell has one k-point. For the same spin density a coupling goes as 1/S. Against measured couplings, HSE06's median error in size was 7% for nuclei other than transition-metal guests' own, which passed our check, and 39% for those, which missed it: d³ and d⁵ ions were too small, and the d⁷ and d⁸ ions of Co, Ni and Cu too large."], "members": [{"member": "Fe_Al(-2) in α-Al₂O₃", "HSE06": 2.814, "DD-PBE0": 2.825, "r²SCAN": 2.793, "PBEsol": 2.776}, {"member": "Fe_Mg(-1) in rock-salt MgO", "HSE06": 2.855, "DD-PBE0": 2.867, "r²SCAN": 2.836}, {"member": "Fe_Y(-2) in bixbyite Y₂O₃", "note": "on site 2 of Y's 2 kinds (6 O at a mean 2.28 Å in the crystal)", "HSE06": 3.229, "DD-PBE0": 3.24, "r²SCAN": 3.135, "PBEsol": 3.017}], "agreement": {"margin": 0.02, "all methods": {"on_each_member's_sign": {"agree": 3, "disagree": 0}, "on_each_pair's_order": {"agree": 3, "disagree": 0}}, "DD-PBE0 against HSE06": {"on_each_member's_sign": {"agree": 3, "disagree": 0}, "on_each_pair's_order": {"agree": 3, "disagree": 0}, "mean_difference": 0.0113, "mean_absolute_difference_as_percent_of_the_mean_size": 0.4, "mean_absolute_difference_in_changes_between_members_as_percent_of_their_mean_size": 0.2}, "r²SCAN against HSE06": {"on_each_member's_sign": {"agree": 3, "disagree": 0}, "on_each_pair's_order": {"agree": 3, "disagree": 0}, "mean_difference": -0.0447, "mean_absolute_difference_as_percent_of_the_mean_size": 1.5, "mean_absolute_difference_in_changes_between_members_as_percent_of_their_mean_size": 18.1}, "PBEsol against HSE06": {"on_each_member's_sign": {"agree": 2, "disagree": 0}, "on_each_pair's_order": {"agree": 1, "disagree": 0}, "mean_difference": -0.125, "mean_absolute_difference_as_percent_of_the_mean_size": 4.1, "mean_absolute_difference_in_changes_between_members_as_percent_of_their_mean_size": 41.9}}}]}